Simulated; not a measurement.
{"formula": "YGaGe", "space_group": "I4_1md", "property": "orbital make-up of the electronic states", "method": {"name": "r²SCAN, with Löwdin's projections of the states", "program": "our DFT code", "known_error": "In our tests on 61 crystals, our DFT code and VASP agreed within 0.05 eV on a centre and 1 point on a share nine times in ten, but another choice of orbitals often changes a share by 10 to 60% of itself, and typically moves a centre by 0.1 eV, or by 0.3 for an early metal's d and 0.7 for a metal's p."}, "notes": ["Our DFT code projects the states on free atoms' orbitals, made orthogonal by Löwdin's method, and our own script averages over energy, so counts and shares are approximate.", "A shell's centre is the mean energy of the middle 80% of its filled states, over all its element's atoms, and its marks are the means around their 10% and 90% points. Its count includes its share of the bonds, so a formally empty shell has one too.", "Energies are from the Fermi level, and states are counted down to −17 eV. A shell may have gaps between its marks, so its centre is a mean and needn't be a level. Weight in a distant band can pull a mark far out, and the centre too.", "Densities of states are of both spins, and are converged to about 5%, except beside narrow peaks and in dips. Those at the Fermi level are averaged over about 0.1 eV, so beside a steep edge they take in its tail.", "The rest of the states lies in shells that aren't named, such as most elements' outer s, or in no orbital, as between the atoms. Most metals' empty p shells aren't projected on, so their neighbours' counts and shares take in part of that weight.", "The d shell of Y is wide enough to take in part of the neighbours' states, so its weight in the filled states and at the Fermi level can be too high."], "caution": "The crystal's structure or ground state is in some doubt; see the notes after the results.", "structure": {"cell": {"a": 4.16, "c": 14.277}, "sites": [["Y", "4a", 0, 0, 0], ["Ga", "4a", 0, 0, 0.4165], ["Ge", "4a", 0, 0, 0.5828]], "relaxed_in": "r²SCAN", "starting_structure": "a guess, made by putting other elements into another crystal's structure, and relaxing or resizing it with learned potentials"}, "values": {"filled_shells": {"Y 4d": {"electrons_per_atom": 2.2, "centre_eV": -2.63, "lower_mark_eV": -8.2, "upper_mark_eV": -0.5}, "Ga 4s": {"electrons_per_atom": 1.0, "centre_eV": -8.33, "lower_mark_eV": -11.6, "upper_mark_eV": -4.0}, "Ga 4p": {"electrons_per_atom": 2.3, "centre_eV": -4.26, "lower_mark_eV": -10.2, "upper_mark_eV": -1.4}, "Ge 4s": {"electrons_per_atom": 1.2, "centre_eV": -10.11, "lower_mark_eV": -11.8, "upper_mark_eV": -5.2}, "Ge 4p": {"electrons_per_atom": 3.0, "centre_eV": -4.05, "lower_mark_eV": -7.9, "upper_mark_eV": -1.8}}, "states_at_the_fermi_level_per_eV_per_atom": 0.25, "mean_states_per_eV_per_atom_in_ranges_from_the_fermi_level": {"−1.5 to 0 eV": 0.28, "−0.3 to 0 eV": 0.22, "0 to 0.3 eV": 0.28, "0 to 1.5 eV": 0.44}, "shares_at_the_fermi_level_percent": {"Y 4d": 47, "Ga 4p": 14, "Ge 4p": 12, "Ga 4s": 12, "Ge 4s": 10, "the rest": 5}, "states_at_the_fermi_level_per_eV_per_atom_of_its_element": {"Y 4d": 0.35, "Ga 4s": 0.087, "Ga 4p": 0.11, "Ge 4s": 0.075, "Ge 4p": 0.091}}, "ground_state": {"method": "r²SCAN", "program": "our DFT code", "energy_above_hull_meV_per_atom": 30, "magnetic_order": "none"}, "notes_on_the_results": {"notes": ["Within 1.5 eV of the Fermi level the density of states, per eV and atom and averaged over about 0.1 eV, is highest (0.59) at the upper end of that range. Within 1.5 eV of the Fermi level it is lowest (0.19) at −0.05 eV.", "The remaining notes are on the crystal's structure and ground state.", "Learned potentials relaxed some other structures of this formula and put them higher, and DFT didn't calculate them, so one may still be lower."]}, "run_times": {"this_property": ["Our DFT code, r²SCAN single point with density of states (6 atoms, 9×9×9 k-mesh, 17×17×17 k-mesh for the density of states): 47 s on 16 vCPUs (Intel Xeon)."]}}